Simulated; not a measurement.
{"formula": "K3Po2", "space_group": "C2/c", "property": "plasma frequency and Fermi velocity", "method": {"name": "r²SCAN+rVV10", "program": "The DFT code and BoltzTraP2 26.3.1", "known_error": "In our tests on 28 metals, its plasma frequencies missed the measured ones by 13% in the median and were mostly too high, most of all in the magnets Fe and FeSn, at 1.7 and 2.6 times the measured."}, "notes": ["The remaining notes are on the crystal's structure and ground state.", "Nearly all the compounds of Po from which the hull is built are copies of like elements' compounds, so a missing competing phase is likelier than usual."], "caution": "Some of these results are doubtful; see the notes after them.", "values": {"plasma_frequency_eV": null, "rms_fermi_velocity_1e5_m_per_s": null, "resistivity_times_mean_free_path_1e-16_ohm_m2": null}, "structure": {"cell": {"a": 9.519, "b": 9.537, "c": 9.207, "beta": 107.6}, "sites": [["K", "4e", 0, 0.1259, 0.25], ["K", "8f", 0.1984, 0.4373, 0.9812], ["Po", "8f", 0.1274, 0.2283, 0.6375]], "relaxed_in": "r²SCAN+rVV10", "starting_structure": "a guess, made by putting other elements into another crystal's structure, with its cell estimated from like compounds, by learned potentials and a fit to DFT's volumes"}, "ground_state": {"method": "r²SCAN+rVV10", "program": "dft", "energy_above_hull_meV_per_atom": 41, "magnetic_order": "none"}, "notes_on_the_results": {"notes": ["The sums over the Fermi surface are at 300 K, without spin–orbit coupling. The plasma frequency is Drude's, unscreened. All electrons are taken to have one mean free path λ, which isn't calculated. Correlations that make electrons heavier are left out. The figures below failed a check, so they are only a guide, and aren't given as values.", "The plasma frequency is 3.56 eV along [10−1], 0.71 at 2° from [101] and 0.56 along b, with a root mean square of 2.12. The root-mean-square velocity is 7.40 × 10⁵ m/s. On their own k-mesh, these sums have 0.13 states per eV and atom at the Fermi level.", "The resistivity times λ is 33.9 × 10⁻¹⁶ Ω m² along [10−1], 469 at 2° from [101] and 740 along b, with a harmonic mean of 90.8.", "These figures aren't settled: between the two densest k-meshes that were used, the lowest, the middle and the highest plasma frequency differ by 0.43, 0.57 and 0.37 eV, and their root mean square by 7%.", "These figures fail our check of the slopes at some points, where the interpolated ones are about 31% too shallow.", "The remaining notes are on the crystal's structure and ground state.", "The ground state's bands, in r²SCAN+rVV10, touch or overlap only slightly, and that functional can close a real gap.", "Spin–orbit coupling takes the ground state's density of states at the Fermi level from 0.10 to 0.13 per eV per atom."]}, "run_times": {"this_property": ["r²SCAN+rVV10 single point with band energies, 14 runs (10 atoms, 147 k-points): from 10 s (bands at 57 k-points) to 8.7 min (bands at 2,712 k-points) on 16 vCPUs, summing to 42 min.", "BoltzTraP2, band interpolation and Boltzmann transport, 5 runs (10 atoms, 2 bands): from 2 s (57 irreducible k-points) to 53 s (2,992 irreducible k-points) on 4 vCPUs (AMD EPYC), summing to 68 s.", "BoltzTraP2, band interpolation and Boltzmann transport (10 atoms, 2 bands, 8,136 irreducible k-points): 2.6 min on 32 vCPUs (Intel Xeon).", "Together these used 13 vCPU-hours."]}}